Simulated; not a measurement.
{"formula": "Hf5Ru6Sn", "space_group": "Immm", "property": "Bader charges", "method": {"name": "r²SCAN, with Bader's analysis of the density", "program": "our DFT code", "known_error": "In our tests on over 100 crystals, our DFT code's and VASP's mean charges of an element differed by 0.01 e in the median, and by about 0.3 e at most, in perchlorates, where our DFT code's match a calculation with all the electrons."}, "notes": ["Sites are numbered by element in the order of the structure's list, and are given only where an element's atoms differ by 0.05 e or more.", "A Bader charge is not an oxidation state: in a salt it's usually smaller, and in an alloy it also counts how the atoms share the space.", "Our own script averages the atoms' charges, and gives any maximum of the density on a bond between two like atoms of a non-metal or metalloid to those atoms.", "Electrons between the atoms, as in an electride, count as an atom's unless the density has a maximum there.", "The values leave out spin–orbit coupling."], "values": {"mean_charges_e": {"Hf": 1.62, "Ru": -1.4, "Sn": 0.26}, "charges_of_unlike_sites_e": {"Ru1": -1.34, "Ru2": -1.43}, "mean_basin_volumes_Å3": {"Hf": 12.6, "Ru": 20.2, "Sn": 17.1}}, "structure": {"cell": {"a": 4.555, "b": 6.453, "c": 13.689}, "sites": [["Hf", "2a", 0, 0, 0], ["Hf", "4i", 0, 0, 0.3371], ["Hf", "4j", 0.5, 0, 0.168], ["Ru", "4h", 0, 0.2555, 0.5], ["Ru", "8l", 0, 0.2476, 0.1682], ["Sn", "2d", 0.5, 0, 0.5]], "relaxed_in": "r²SCAN", "starting_structure": "a guess, made by putting other elements into another crystal's structure, and relaxing or resizing it with learned potentials"}, "ground_state": {"method": "r²SCAN", "program": "our DFT code", "energy_above_hull_meV_per_atom": 4, "magnetic_order": "none"}, "run_times": {"this_property": ["Our DFT code, r²SCAN single point with Bader charges (12 atoms, 480 k-points): 29 s on 16 vCPUs (Intel Xeon)."]}}